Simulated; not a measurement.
{"formula": "Mn2Pd3Ge", "space_group": "C2/m", "property": "Bader charges", "method": {"name": "r²SCAN, with Bader's analysis of the density", "program": "our DFT code", "known_error": "In our tests on over 100 crystals, our DFT code's and VASP's mean charges of an element differed by 0.01 e in the median, and by about 0.3 e at most, in perchlorates, where our DFT code's match a calculation with all the electrons."}, "notes": ["Sites are numbered by element in the order of the structure's list, and are given only where an element's atoms differ by 0.05 e or more.", "A Bader charge is not an oxidation state: in a salt it's usually smaller, and in an alloy it also counts how the atoms share the space.", "Our own script averages the atoms' charges, and gives any maximum of the density on a bond between two like atoms of a non-metal or metalloid to those atoms.", "Electrons between the atoms, as in an electride, count as an atom's unless the density has a maximum there.", "The remaining notes are on the crystal's structure and ground state.", "r²SCAN can give a metal moments that are too large, or that the real one lacks, and can choose the wrong order.", "r²SCAN's large moments on Mn made several metals' volumes over 5% too large in our tests."], "caution": "The crystal's structure or ground state is in some doubt; see the notes after the results.", "structure": {"cell": {"a": 8.072, "b": 4.109, "c": 10.867, "beta": 99.41}, "sites": [["Mn", "2a", 0, 0, 0], ["Mn", "2c", 0, 0, 0.5], ["Mn", "4i", 0.3388, 0, 0.3385], ["Pd", "4i", 0.0079, 0, 0.2498], ["Pd", "4i", 0.3297, 0, 0.5848], ["Pd", "4i", 0.3329, 0, 0.0871], ["Ge", "4i", 0.3292, 0, 0.8343]], "relaxed_in": "r²SCAN", "starting_structure": "a guess, made by putting other elements into another crystal's structure, and relaxing or resizing it with learned potentials"}, "values": {"mean_charges_e": {"Mn": 0.86, "Pd": -0.61, "Ge": 0.12}, "charges_of_unlike_sites_e": {"Mn1": 0.92, "Mn2": 0.8, "Mn3": 0.86, "Pd1": -0.58, "Pd2": -0.73, "Pd3": -0.53}, "mean_basin_volumes_Å3": {"Mn": 11.1, "Pd": 17.3, "Ge": 14.9}}, "ground_state": {"method": "r²SCAN", "program": "our DFT code", "energy_above_hull_meV_per_atom": 56, "magnetic_order": "antiferromagnetic"}, "notes_on_the_results": {"notes": ["The remaining notes are on the crystal's structure and ground state.", "The crystal's relaxation began in space group P-3m1 with 12 atoms in the primitive cell, and didn't keep that symmetry.", "Against the structure on which the magnetic orders were first compared, the lowest one's relaxation strains the crystal by up to 11.6% and shifts atoms by up to 0.06 Å."]}, "run_times": {"this_property": ["Our DFT code, r²SCAN single point with Bader charges (24 atoms, 252 k-points, spin-polarised): 2.2 min on 16 vCPUs (Intel Xeon)."]}}